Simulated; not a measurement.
{"property": "local vibrational modes of a defect", "host": "zinc-blende GaAs", "formula": "GaAs", "defect": "Si on a site of Ga paired with Zn on a site of Ga", "symbol": "Si_Ga–Zn_Ga", "charge": "0", "space_group_of_the_host": "F-43m", "series": ["Local modes of Si on a site of Ga paired with another defect, in zinc-blende GaAs", "Local modes of Si_Ga–Zn_Ga in zinc-blende GaAs, by charge", "Local modes of Si_Ga–Zn_Ga(0) across hosts"], "method": "Every value is calculated by DFT, and not measured, in the plane-wave PAW program VASP 6.6.1, and is in the meta-GGA r²SCAN unless it's under another method's name. The cell has 64 sites, on the lattice of r²SCAN in our DFT code, with a shifted 2×2×2 k-mesh, a cutoff of 500 eV and the PAW files As_GW, Ga_d_GW, Si and Zn_GW. Each run began with a rough one in PBEsol. The form and spin that it starts from were the lowest at this charge in HSE06, in a search of many sites, shapes and spins in our DFT code, on an earlier build, in which this charge is stable for some Fermi levels. That leaves out states whose carrier spreads into the host's bands. Such a search misses a lower form in about 4% of cases. r²SCAN relaxed that start, and moved the light atom (Si#1) by ±0.02 Å along three axes. The other force constants began as the perfect supercell's in r²SCAN, with guessed springs for new bonds. Those that a local mode needs were then calculated, by further moves along it, until at least 95% of it lay along calculated moves. That analysis is by our own code. To compare methods, r²SCAN, the screened hybrid HSE06 and the GGAs PBEsol and RPBE were each set to relax the defect in a cell of 64 sites with one k-point, and to move it there along the highest of those modes, up to three (only the highest of a degenerate set), allowing for a small change in their shape. All keep that one lattice. Each method's own would change its values. There is no dispersion term, spin–orbit coupling, temperature or zero-point expansion of the lattice.", "lab_check": "For modes of heavier atoms, r²SCAN passed a check against 45 measured lines in semiconductors, with none in an oxide. It found no mode for one. Its harmonic values of the rest were 2.0% off on average and 9% at worst, and its changes between defects in one host were 8% off, with the right sign in 269 of the 270 that were over 3%. HSE06 was about 2% off, and PBEsol and RPBE 3 to 4% too low. Over both H and heavier atoms, 45 isotope shifts were 4.6% off. Most of the measured lines were read in abstracts, reviews and tables, and no mode in a gap of the host's bands was among them.", "known_error": "No larger cell was tried in this host. In silicon, a cell of this size with this k-mesh mostly gave wavenumbers up to 3% lower than one of 216 sites, and another structure for H beside Pt or Ag. Harder PAW files at 950 eV changed 115 defects' modes by 0.5% on average and 7% at most. Moving every atom changed three defects' by at most 0.2%. A mode near a band's edge can count as local in one cell and not in another, and one can be missed if it's weakly localised, above all in a gap, or if it lies mostly on a displaced neighbour. Under 1,000 cm⁻¹ HSE06's values, which come from its forces, are now and then rough. ", "definitions": "A local mode here lies outside the perfect crystal's phonon bands (over 1% above their top, or in a gap and 2.5% clear of them), and has at least 30% of its kinetic energy on the light atoms and their neighbours. The defect's other atoms may have modes of their own, which are given apart, and only where they were calculated and lie over 2% above the bands. The point group is that of the atoms within about 3 Å of the defect, to 0.05 Å. Modes that it makes degenerate are given as one, at their mean, since the cell's shape and its k-points can split them, and can lower the point group too. Wavenumbers are harmonic unless they're called anharmonic, and are for each element's commonest isotope. Whether a mode shows in infrared absorption or Raman scattering isn't calculated. A light atom's force constants and own wavenumbers are with every other atom held, along its three principal axes, and aren't lines of a spectrum. Its quartiles are those of the wavenumbers among which its kinetic energy along that axis is shared once all atoms move. Inside the host's bands these are rough, since they rest mostly on the perfect crystal's force constants, and are no sharp lines. A small v is a vacancy.", "structure_in_r²SCAN": {"shape": "One Zn lies on a 4-fold site of Ga, with 4 As at 2.42 to 2.47 Å. One Si lies on a 4-fold site of Ga, with 4 As at 2.37 to 2.40 Å. Those two atoms are 4.00 Å apart.", "point_group": "Cs", "atoms_Å": {"Si#1": "0.000 0.000 0.000", "As#2": "1.385 -1.384 -1.342", "As#3": "-1.394 1.394 -1.359", "As#4": "1.379 1.381 1.404", "As#5": "-1.381 -1.379 1.404", "Zn#6": "2.828 -2.828 0.043"}, "largest_force_left_eV/Å": 0.004}, "electrons_in_r²SCAN": {"net_spin_μB": 0, "least_gap_within_one_spin_at_the_k_point_eV": 1.59, "energies_of_other_net_spins_above_it_unrelaxed_with_64_sites_and_one_k_point_eV": {"2 μB": 1.53}}, "top_of_the_host's_phonon_bands_in_r²SCAN": "285 cm⁻¹, from the force constants of a perfect cell of 216 sites. Those lack the long-range field of the longest longitudinal optical waves, which may lie higher, or in a gap. Without that field a gap among the optical bands can also close, and a mode in it then isn't listed.", "local_modes": [{"r²SCAN_wavenumber_cm⁻¹": 383, "degeneracy": 1, "lies": "34% above the host's phonon bands", "shares_of_its_kinetic_energy": {"Si#1": 0.82, "As#2": 0.11, "As#3": 0.04}, "moves_for_a_longest_of_1": {"Si#1": "-0.68 0.67 0.30", "As#2": "0.13 -0.13 -0.11", "As#3": "0.09 -0.09 0.04", "As#4": "0.02 -0.05 -0.03", "As#5": "0.05 -0.02 -0.03"}, "changes_of_bonds_with_those_moves": {"Si#1–As#2": 1.17, "Si#1–As#3": -0.75, "Si#1–As#4": -0.21, "Si#1–As#5": -0.21}, "direction_of_Si#1's_move": "17° from a ⟨110⟩ direction", "isotopes_in_r²SCAN": [{"change": "³⁰Si in place of ²⁸Si at Si#1", "wavenumber_cm⁻¹": 372, "shift_cm⁻¹": -10.6}], "by_method_with_64_sites_and_one_k_point_cm⁻¹": {"r²SCAN": 384, "HSE06": 397, "PBEsol": 381, "RPBE": 388}, "methods'_range_as_%_of_their_mean": 4.2}, {"r²SCAN_wavenumber_cm⁻¹": 370, "degeneracy": 1, "lies": "30% above the host's phonon bands", "shares_of_its_kinetic_energy": {"Si#1": 0.81, "As#3": 0.07, "As#4": 0.04, "As#5": 0.04}, "moves_for_a_longest_of_1": {"Si#1": "0.22 -0.20 0.96", "As#2": "0.02 -0.02 -0.07", "As#3": "-0.09 0.09 -0.13", "As#4": "-0.07 -0.05 -0.11", "As#5": "0.04 0.06 -0.11"}, "changes_of_bonds_with_those_moves": {"Si#1–As#2": 0.37, "Si#1–As#3": 0.97, "Si#1–As#4": -0.7, "Si#1–As#5": -0.67}, "direction_of_Si#1's_move": "17° from a ⟨100⟩ direction", "isotopes_in_r²SCAN": [{"change": "³⁰Si in place of ²⁸Si at Si#1", "wavenumber_cm⁻¹": 360, "shift_cm⁻¹": -10.1}], "by_method_with_64_sites_and_one_k_point_cm⁻¹": {"r²SCAN": 373, "HSE06": 384, "PBEsol": 367, "RPBE": 375}, "methods'_range_as_%_of_their_mean": 4.4}, {"r²SCAN_wavenumber_cm⁻¹": 367, "degeneracy": 1, "lies": "29% above the host's phonon bands", "shares_of_its_kinetic_energy": {"Si#1": 0.81, "As#5": 0.08, "As#4": 0.07}, "moves_for_a_longest_of_1": {"Si#1": "0.70 0.71 -0.01", "As#2": "-0.04 -0.04 0.00", "As#3": "-0.04 -0.04 0.00", "As#4": "-0.12 -0.12 -0.08", "As#5": "-0.12 -0.12 0.08"}, "changes_of_bonds_with_those_moves": {"Si#1–As#4": -0.98, "Si#1–As#5": 1.0}, "direction_of_Si#1's_move": "1° from a ⟨110⟩ direction", "isotopes_in_r²SCAN": [{"change": "³⁰Si in place of ²⁸Si at Si#1", "wavenumber_cm⁻¹": 357, "shift_cm⁻¹": -10.1}], "by_method_with_64_sites_and_one_k_point_cm⁻¹": {"r²SCAN": 370, "HSE06": 382, "PBEsol": 365, "RPBE": 377}, "methods'_range_as_%_of_their_mean": 4.4}], "light_atoms_in_r²SCAN": [{"atom": "Si#1", "neighbours_Å": {"As#2": 2.374, "As#3": 2.395, "As#4": 2.404, "As#5": 2.405}, "principal_axes": [{"axis": "-0.67 0.67 0.33", "force_constant_eV/Å²": 12.7, "own_wavenumber_cm⁻¹": 351, "quartiles_cm⁻¹": [380, 380, 380]}, {"axis": "0.24 -0.23 0.94", "force_constant_eV/Å²": 11.9, "own_wavenumber_cm⁻¹": 340, "quartiles_cm⁻¹": [370, 370, 370]}, {"axis": "0.70 0.71 -0.01", "force_constant_eV/Å²": 11.7, "own_wavenumber_cm⁻¹": 337, "quartiles_cm⁻¹": [370, 370, 370]}]}], "bonds_by_method_with_64_sites_and_one_k_point_Å": {"mean from Si#1 to As#2, As#3, As#4 and As#5": {"r²SCAN": 2.395, "HSE06": 2.389, "PBEsol": 2.401, "RPBE": 2.392}}, "host_crystal": {"primitive_cell_Å": ["2.8340 -2.8341 0.0000", "-2.8340 0.0000 -2.8340", "2.8340 2.8341 0.0000"], "supercell_matrices": {"64 sites": [[2, 4, 2], [2, 0, 2], [2, 0, -2]]}}, "run_times": ["r²SCAN relaxation, force constants and local modes, in VASP, in the small cell, on a 2×2×2 k-mesh (64 atoms): 3,860 s on 32 vCPUs (AMD EPYC).", "r²SCAN relaxation and displacements, in VASP, in the small cell (64 atoms): 707 s on 16 vCPUs (AMD EPYC).", "HSE06 relaxation and displacements, in VASP, in the small cell (64 atoms): 1,519 s on 32 vCPUs (Intel Xeon).", "PBEsol relaxation and displacements, in VASP, in the small cell (64 atoms): 465 s on 16 vCPUs (AMD EPYC).", "RPBE relaxation and displacements, in VASP, in the small cell (64 atoms): 415 s on 16 vCPUs (AMD EPYC).", "r²SCAN single point at another spin, in VASP, in the small cell (64 atoms): 146 s on 32 vCPUs (AMD EPYC)."]}